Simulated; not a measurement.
{"title": "Ordered monolayers of R–PO(OH)₂ (R = dodecyl) on bare Pt(111)", "method": "Plane-wave PAW DFT in VASP 6.6.1, at 0 K with no vibrations. rev-vdW-DF2 relaxed the structures, and r²SCAN+rVV10, optB88-vdW and BEEF-vdW are single points on those. The three vdW-DFs use VASP's recommended PAW datasets at 500 eV, and r²SCAN+rVV10 harder ones at 600 eV. The single points have real-space projectors, a dipole correction and on a metal a finer mesh of k-points than the relaxations. Smearing is Gaussian, of 0.15 eV on a metal and otherwise 0.03, and energies are extrapolated to none. At each density, rigid molecules with extended chains were packed from random starts, the learned potential PET-MAD-S with D3 relaxed and varied the best of those, and DFT relaxed the lowest few. The free molecule is the lowest of up to four conformers, with its chain extended.", "known_errors": "This kind of calculation missed our marks against measured monolayers, each of which was compared at its measured density, or else at the one with the lowest energy per molecule. For 33 layers the change of work function was off by 0.5 to 0.6 eV (69 to 87%, by the functional), mostly too negative, which is about as poor as guessing one value. Only 8 of those were measured from a clean face, and there rev-vdW-DF2 was off by 0.4 eV (56%). The tilts of 22 were off by 23° (109%), mostly too large. The thicknesses of 13 were off by 18%, and the densities of 18 by 19%, both mostly too small. The energies are unchecked. A second, harder search of 55 random layers found a packing over 0.1 eV lower for 3 of them, by up to 0.3 eV (16%). It moved their changes of work function, which depend strongly on the packing, by about 0.14 eV (12%) on average, and by up to 1.6 eV. Finer k-points moved 16 layers' energies by at most 0.02 eV (0.3% on average). The layer is a perfect crystal with at most three molecules in its cell, on a flat face. So small a cell can space the heads unevenly, which overstates a layer's crowding. A real layer has disordered chains, domains and pinholes, and may rebuild the face, as thiolates do on Cu, Ag and Au by binding adatoms. The search started from the stated form of the head, with acidic protons free to move, so another form may be lower. No barrier to forming the layer, or to its falling apart, was calculated. The energies leave out the entropy that a gas loses on binding, and any solvent, so they don't by themselves say which density forms. ", "face": {"name": "bare Pt(111)", "made": "The slab was cut from the bulk crystal, with 4 atomic layers. The lowest 2 are held at the bulk's places. It keeps the lattice constants of r²SCAN+rVV10, and was relaxed again in each layer's own cell."}, "molecule": {"formula": "C₁₂H₂₇O₃P", "smiles": "OP(=O)(O)CCCCCCCCCCCC", "R": "dodecyl"}, "equation": "R–PO(OH)₂ → RPO₃* + H₂", "notation": "* marks what is on the face, and a negative energy is downhill from the clean face and the gas. A tilt is from the face's normal, and the thickness runs from the clean face's highest atom to each molecule's highest, both other than H, and is averaged over the cell's molecules. The change of work function is that of the vacuum level over the face, against that under the slab.", "layers": [{"molecules_per_nm²": 5.0, "area_per_molecule_Å²": 20.0, "molecules_in_the_cell": 1, "k_points": "10×10", "energy_of_the_equation_per_molecule_eV": {"rev-vdW-DF2": -0.7, "r²SCAN+rVV10": -0.96, "optB88-vdW": -1.18, "BEEF-vdW": 0.23}, "energy_per_area_in_rev-vdW-DF2_eV_per_nm²": -3.5, "change_of_work_function_eV": {"rev-vdW-DF2": -1.78, "r²SCAN+rVV10": -1.64, "optB88-vdW": -1.7, "BEEF-vdW": -1.54}, "work_function_of_the_clean_slab_eV": {"rev-vdW-DF2": 5.98, "r²SCAN+rVV10": 5.84, "optB88-vdW": 5.99, "BEEF-vdW": 5.92}, "tilt_of_each_tail_degrees": [33], "thickness_Å": 15.8, "gauche_bonds_within_the_cell's_tails": 0, "each_molecule's_bonds_to_the_face_Å": ["O–Pt 2.05, O–Pt 2.06, O–Pt 2.08"], "packings_relaxed_with_the_potential": 62, "DFT's_other_packings_above_it_eV_per_molecule": [0.01, 0.07]}, {"molecules_per_nm²": 4.28, "area_per_molecule_Å²": 23.4, "molecules_in_the_cell": 2, "k_points": "4×9", "energy_of_the_equation_per_molecule_eV": {"rev-vdW-DF2": -0.79, "r²SCAN+rVV10": -1.01, "optB88-vdW": -1.24, "BEEF-vdW": -0.02}, "energy_per_area_in_rev-vdW-DF2_eV_per_nm²": -3.4, "change_of_work_function_eV": {"rev-vdW-DF2": -1.56, "r²SCAN+rVV10": -1.45, "optB88-vdW": -1.5, "BEEF-vdW": -1.33}, "work_function_of_the_clean_slab_eV": {"rev-vdW-DF2": 5.99, "r²SCAN+rVV10": 5.84, "optB88-vdW": 6.0, "BEEF-vdW": 5.92}, "tilt_of_each_tail_degrees": [43, 41], "thickness_Å": 14.4, "gauche_bonds_within_the_cell's_tails": 0, "each_molecule's_bonds_to_the_face_Å": ["O–Pt 2.04, O–Pt 2.08, O–Pt 2.08", "O–Pt 2.07, O–Pt 2.08, O–Pt 2.09"], "packings_relaxed_with_the_potential": 80, "DFT's_other_packings_above_it_eV_per_molecule": [0.0, 0.1]}, {"molecules_per_nm²": 3.75, "area_per_molecule_Å²": 26.7, "molecules_in_the_cell": 1, "k_points": "8×9", "energy_of_the_equation_per_molecule_eV": {"rev-vdW-DF2": -0.73, "r²SCAN+rVV10": -0.93, "optB88-vdW": -1.18, "BEEF-vdW": -0.13}, "energy_per_area_in_rev-vdW-DF2_eV_per_nm²": -2.8, "change_of_work_function_eV": {"rev-vdW-DF2": -1.43, "r²SCAN+rVV10": -1.32, "optB88-vdW": -1.37, "BEEF-vdW": -1.2}, "work_function_of_the_clean_slab_eV": {"rev-vdW-DF2": 5.99, "r²SCAN+rVV10": 5.84, "optB88-vdW": 6.0, "BEEF-vdW": 5.92}, "tilt_of_each_tail_degrees": [48], "thickness_Å": 13.5, "gauche_bonds_within_the_cell's_tails": 0, "each_molecule's_bonds_to_the_face_Å": ["O–Pt 2.06, O–Pt 2.07, O–Pt 2.10"], "packings_relaxed_with_the_potential": 80, "DFT's_other_packings_above_it_eV_per_molecule": [0.01, 0.05]}], "between_the_densities": {"molecules_per_nm²_with_the_lowest_energy_per_molecule": {"rev-vdW-DF2": 4.28, "r²SCAN+rVV10": 4.28, "optB88-vdW": 4.28, "BEEF-vdW": 3.75}, "one_density_is_within_0.05_eV_of_the_lowest_in_every_method": false, "energy_of_each_added_molecule_eV": {"from 3.75 to 4.28 per nm²": {"rev-vdW-DF2": -1.1, "r²SCAN+rVV10": -1.6, "optB88-vdW": -1.7, "BEEF-vdW": 0.7}, "from 4.28 to 5.00 per nm²": {"rev-vdW-DF2": -0.2, "r²SCAN+rVV10": -0.6, "optB88-vdW": -0.8, "BEEF-vdW": 1.7}}, "note": "An added molecule's energy is a small difference between two layers, which magnifies their errors several times."}, "structure_of_one_layer": {"molecules_per_nm²": 5.0, "cell_Å": [[-4.163, 2.404, 0.0], [0.0, -4.807, 0.0], [0.0, 0.0, 42.0]], "atoms_Å": ["Pt -1.39 -0.80 1.00 held", "Pt 0.00 -1.60 3.27 held", "Pt -2.78 -0.00 5.57", "Pt -1.39 -0.79 7.83", "Pt -2.78 1.60 1.00 held", "Pt -1.39 0.80 3.27 held", "Pt -4.16 2.41 5.57", "Pt -2.79 -3.21 7.83", "Pt 0.00 -3.21 1.00 held", "Pt -2.78 -1.60 3.27 held", "Pt -1.39 -2.41 5.52", "Pt -4.15 -0.81 7.86", "O -2.69 -3.15 9.89", "P -1.41 -2.40 10.36", "O -0.11 -3.15 9.93", "O -1.40 -0.92 9.88", "C -1.51 -2.32 12.15", "C -0.44 -1.46 12.82", "C -0.82 -1.13 14.26", "C 0.17 -0.23 14.99", "C -0.29 0.15 16.40", "C 0.68 1.07 17.14", "C 0.19 1.47 18.53", "C 1.15 2.39 19.28", "C 0.66 2.77 20.67", "C 1.61 3.68 21.44", "C 1.10 4.06 22.83", "C 2.08 4.93 23.61", "H -2.51 -1.89 12.34", "H -1.52 -3.35 12.54", "H -0.31 -0.53 12.24", "H 0.54 -1.98 12.78", "H -0.95 -2.07 14.84", "H -1.81 -0.64 14.26", "H 1.16 -0.72 15.04", "H 0.32 0.70 14.40", "H -0.45 -0.77 17.00", "H -1.28 0.64 16.34", "H 0.85 1.99 16.53", "H 1.67 0.58 17.22", "H 0.02 0.55 19.13", "H -0.79 1.96 18.45", "H 2.14 1.89 19.37", "H 1.34 3.30 18.68", "H 0.47 1.86 21.26", "H -0.33 3.28 20.58", "H 2.59 3.17 21.53", "H 1.80 4.60 20.85", "H 0.13 4.58 22.73", "H 0.89 3.14 23.40", "H 1.68 5.20 24.60", "H 3.04 4.41 23.77", "H 2.30 5.86 23.07"]}, "run_times": ["rev-vdW-DF2 relaxation of a molecule in VASP, with the learned potential PET-MAD-S choosing the steps, 4 runs (43 atoms): 391 to 605 s each on 32 vCPUs (AMD EPYC, Intel Xeon).", "single points of a molecule in VASP, in rev-vdW-DF2, optB88-vdW, BEEF-vdW (43 atoms): 412 s on 32 vCPUs (AMD EPYC).", "single points of a molecule in VASP, in r²SCAN+rVV10 (43 atoms): 683 s on 32 vCPUs (AMD EPYC).", "rev-vdW-DF2 relaxation of a molecule in VASP, with the learned potential PET-MAD-S choosing the steps (2 atoms): 160 s on 8 vCPUs (AMD EPYC).", "single points of a molecule in VASP, in rev-vdW-DF2, optB88-vdW, BEEF-vdW (2 atoms): 206 s on 8 vCPUs (AMD EPYC).", "single points of a molecule in VASP, in r²SCAN+rVV10 (2 atoms): 183 s on 8 vCPUs (AMD EPYC).", "search over packings with the learned potential PET-MAD-S and D3, 2 runs (53 to 57 atoms): 230 to 285 s each on 16 vCPUs (AMD EPYC).", "rev-vdW-DF2 relaxation in VASP, with the learned potential PET-MAD-S choosing the steps, 9 runs (53 to 110 atoms): 892 to 3,864 s each on 32 vCPUs (AMD EPYC, Intel Xeon).", "rev-vdW-DF2 relaxation in VASP, with the learned potential PET-MAD-S choosing the steps, 7 runs (12 to 28 atoms): 482 to 1,659 s each on 16 vCPUs (AMD EPYC).", "single points in VASP, in rev-vdW-DF2, optB88-vdW, BEEF-vdW, 4 runs (53 to 110 atoms): 1,569 to 3,874 s each on 32 vCPUs (AMD EPYC, Intel Xeon).", "single points in VASP, in r²SCAN+rVV10, 6 runs (12 to 110 atoms): 1,917 to 8,330 s each on 32 vCPUs (AMD EPYC, Intel Xeon).", "single points in VASP, in rev-vdW-DF2, with spin, 3 runs (53 to 110 atoms): 791 to 2,122 s each on 32 vCPUs (AMD EPYC).", "single points in VASP, in rev-vdW-DF2, optB88-vdW, BEEF-vdW, 4 runs (12 to 28 atoms): 1,531 to 2,132 s each on 16 vCPUs (AMD EPYC).", "search over packings with the learned potential PET-MAD-S and D3 (110 atoms): 589 s on 32 vCPUs (AMD EPYC)."]}